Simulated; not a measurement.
{"formula": "Nb5W4Mn", "space_group": "P4/mmm", "property": "a calculation that gave no result", "of": {"calculation": "the spins' linear response", "settings": {"transition": "Curie", "functional": "r2SCAN"}}, "method": {"name": "the spins' linear response, for the crystal as relaxed in r²SCAN", "program": "dft"}, "notes": ["The remaining notes are on the crystal's structure and ground state.", "r²SCAN can give a metal moments that are too large, or that the real one lacks, and can choose the wrong order."], "structure": {"cell": {"a": 3.216, "c": 16.013}, "sites": [["Nb", "1a", 0, 0, 0], ["Nb", "2g", 0, 0, 0.2026], ["Nb", "2g", 0, 0, 0.4031], ["W", "2h", 0.5, 0.5, 0.101], ["W", "2h", 0.5, 0.5, 0.3038], ["Mn", "1d", 0.5, 0.5, 0.5]], "relaxed_in": "r²SCAN", "starting_structure": "a guess, made by putting other elements into a known structure and scaling its cell"}, "ground_state": {"method": "r²SCAN", "program": "dft", "energy_above_hull_meV_per_atom": 50, "magnetic_order": "ferrimagnetic"}, "notes_on_the_results": {"notes": ["The calculation in r²SCAN gave no ordering temperature. The response couldn't be completed, as happens where a moment dies on the finer mesh or the state is unstable, so there are no values."]}, "run_times": {"this_calculation": ["r²SCAN single point (10 atoms, 98 k-points, spin-polarised, light settings): 11 s on 4 vCPUs (AMD EPYC).", "r²SCAN single point with exchange couplings, stopped by an error (10 atoms, 675 k-points, spin-polarised): 45 s on 16 vCPUs (AMD EPYC).", "Together these used 13 vCPU-minutes."]}}